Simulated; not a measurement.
{"formula": "Ta5GaGe2", "space_group": "I4/mcm", "property": "Bader charges", "method": {"name": "r²SCAN, with Bader's analysis of the density", "program": "our DFT code", "known_error": "In our tests on over 100 crystals, our DFT code's and VASP's mean charges of an element differed by 0.01 e in the median, and by about 0.3 e at most, in perchlorates, where our DFT code's match a calculation with all the electrons."}, "notes": ["A Bader charge is not an oxidation state: in a salt it's usually smaller, and in an alloy it also counts how the atoms share the space.", "Our own script averages the atoms' charges, and gives any maximum of the density on a bond between two like atoms of a non-metal or metalloid to those atoms.", "Electrons between the atoms, as in an electride, count as an atom's unless the density has a maximum there.", "The values leave out spin–orbit coupling."], "values": {"mean_charges_e": {"Ta": 0.69, "Ga": -1.02, "Ge": -1.22}, "mean_basin_volumes_Å3": {"Ta": 16.3, "Ga": 17.2, "Ge": 17.1}}, "structure": {"cell": {"a": 6.642, "c": 12.021}, "sites": [["Ta", "4c", 0, 0, 0], ["Ta", "16l", 0.1617, 0.6617, 0.1535], ["Ga", "4a", 0, 0, 0.25], ["Ge", "8h", 0.3647, 0.8647, 0]], "relaxed_in": "r²SCAN", "starting_structure": "a guess, made by putting other elements into another crystal's structure, and relaxing or resizing it with learned potentials"}, "ground_state": {"method": "r²SCAN", "program": "our DFT code", "energy_above_hull_meV_per_atom": 0, "magnetic_order": "none"}, "notes_on_the_results": {"notes": ["The remaining notes are on the crystal's structure and ground state.", "Spin–orbit coupling takes the ground state's density of states at the Fermi level from 0.17 to 0.11 per eV per atom."]}, "run_times": {"this_property": ["Our DFT code, r²SCAN single point with Bader charges (16 atoms, 392 k-points): 66 s on 4 vCPUs (AMD EPYC)."]}}